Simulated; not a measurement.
{"material": "Ibam Ba₂ZnSb₂(110) on I-42d AgGaSe₂(101)", "family": "junctions of semiconductors and insulators", "design": {"substrate": "AgGaSe2", "film": "Ba2ZnSb2", "fit": 1}, "method": "One abrupt interface between two stoichiometric slabs in vacuum, at 0 K, with the film strained to the substrate. Indices are on the axes of each space group's standard setting. Each crystal was relaxed beforehand in r²SCAN+rVV10 in VASP. The learned potential PET-MAD ranked its faces and endings, and with D3 chose the arrangement, and but for magnetic metals and some other magnets set the film's thinning and inner displacements and each slab's far face, which DFT holds as they are. r²SCAN+rVV10 in our DFT code (PAW, 480 eV, dipole correction) relaxed up to 6 Å on each side of the interface, and the same atoms of each slab alone, for up to three pairs of endings. The values are those of the pair with the highest work of separation less the cost of its two cuts, which is the potential's less what the bare slabs gain in DFT. Band edges are those of the unstrained bulk crystals in HSE06, plus any spin–orbit shift from r²SCAN in VASP, lined up by the atoms' potentials in each slab's middle, and followed to the interface along any field there.", "check_against_measurements": {"summary": "The valence offsets were compared with published measurements on 103 pairs, whatever face was measured, and the conduction offsets on 40, many of them derived from measured gaps. They were 0.91 and 0.93 eV off (root mean square). Half of the valence offsets were within 0.38 eV, but 19 missed by over 1 eV, and the worst by 3.9 eV. Sorted afterwards, those with a face that is said to be made neutral by a partly filled plane, or with a warning of a field, did no better than predicting no change, and those with a gap of over 6 eV were about 1.2 eV off. The work and the dipole are unchecked. About a fifth of the library was added after this comparison: most of its magnets, ordered alloys and semimetals, every crystal of over 24 atoms, and those with Pr, Nd or a noble gas.", "properties": {"valence offset": {"bar": "missed, with a mean error in a change of 0.92 eV, against a bar of 0.35 and 1.76 for predicting no change", "least_change_taken_as_resolved": "0.95 eV"}, "conduction offset": {"bar": "missed, with a mean error in a change of 0.70 eV, against a bar of 0.35 and 1.42 for predicting no change", "least_change_taken_as_resolved": "0.95 eV"}}}, "known_limit": "Our DFT code often warns that a k-mesh, which is shifted off Γ, lacks the crystal's symmetry. For 107 bulk crystals with that warning, the HSE06 gaps were within 0.1 eV of VASP's. Its effect on the slabs is untested.", "warnings": ["Nothing tests how far the two crystals would react in time, or whether this interface could be grown. Other faces, endings or oxygen contents can give very different values."], "caution": "Some of these results are doubtful; see the notes after them.", "substrate": {"formula": "AgGaSe2", "space_group": "I-42d", "lattice_lengths_A": [5.982, 5.982, 10.955], "face": "(101)", "cells_in_the_ending": 1, "outer_planes_before_relaxing": "Ag, Se at 0.7 Å, Ag at 1.3 Å, Se at 2.1 Å", "on_the_relaxed_bare_face": "each element's outermost atom lies at a depth of 0.0 Å for Se, 0.5 Å for Ag and 2.2 Å for Ga", "hse06_gap_eV": 1.39, "r2scan_rvv10_gap_without_spin_orbit_coupling_eV": 0.83, "spin_orbit_coupling_included": true, "bare_ionisation_energy_eV": 5.76, "bare_electron_affinity_eV": 4.38}, "film": {"formula": "Ba2ZnSb2", "space_group": "Ibam", "lattice_lengths_A": [7.205, 14.174, 6.968], "face": "(110)", "cells_in_the_ending": 1, "outer_planes_before_relaxing": "Ba, Sb at 0.8 Å, Ba at 1.8 Å, Sb at 2.2 Å", "on_the_relaxed_bare_face": "each element's outermost atom lies at a depth of 0.0 Å for Ba, 0.5 Å for Sb and 2.6 Å for Zn", "note": "The lattice lengths are the unstrained crystal's, and the bare levels the strained film's.", "hse06_gap_eV": 0.62, "r2scan_rvv10_gap_without_spin_orbit_coupling_eV": 0.56, "spin_orbit_coupling_included": true, "bare_ionisation_energy_eV": 2.61, "bare_electron_affinity_eV": 1.99}, "fit": "2 cells of Ba₂ZnSb₂(110) on 3 of AgGaSe₂(101), with [001] along [11-1], in 112.0 Å² and 200 atoms; the film is strained by +3.5% and −2.3% in the plane and −0.4% along its normal", "values": {"valence_offset_eV": 0.9, "conduction_offset_eV": 0.13, "work_of_separation_J_per_m2": 0.93, "shortest_distance_across_A": 2.66, "interface_dipole_eV": -2.26, "alignment": "between types I and II, as the two conduction edges are nearly level"}, "standard_errors": {}, "definitions": {"valence_offset_eV": "The film's valence edge less the substrate's.", "conduction_offset_eV": "The film's conduction edge less the substrate's.", "work_of_separation_J_per_m2": "The energy to part the interface into two relaxed slabs, with the film still strained.", "shortest_distance_across_A": "The shortest distance between an atom of the substrate and one of the film.", "interface_dipole_eV": "How far joining raises the film's levels against the substrate's, from where a common vacuum level puts them."}, "search": ["the learned potential PET-MAD, with D3's dispersion, relaxed 32 placings of 2 pairs of endings, and has a work of separation of 0.92 J/m² for this one", "AgGaSe₂ ends, before relaxing and in one cell of its face, in Ag, Se at 0.7 Å, Ag at 1.3 Å, Se at 2.1 Å", "Ba₂ZnSb₂ ends, before relaxing and in one cell of its face, in Ba, Sb at 0.8 Å, Ba at 1.8 Å, Sb at 2.2 Å"], "other_endings": ["in the same DFT with AgGaSe₂ ending in Se, Ga at 0.5 Å, Se at 1.2 Å, Ga at 1.8 Å, which ranks 0.25 J/m² behind: valence offset +1.32 eV, conduction offset +0.55 eV, dipole −2.06 eV and work of separation 0.68 J/m², with a bare ionisation energy of 5.99 eV for AgGaSe₂ and Sb–Ga nearest across (its joined cell's furthest atom, of Se, moved 1.00 Å; less sure, for charge in r²SCAN's own bands)"], "bonding": "shortest distance across 2.66 Å (Sb–Ag, the film's atom first); contacts within 1.17 times their covalent radii and 0.7 Å of both atoms' shortest: Sb–Ag 5.4 per nm² at 2.66–2.86 Å, Ba–Se 6.3 per nm² at 3.12–3.62 Å, Ba–Ga 0.9 per nm² at 3.75 Å", "structure": {"cell_A": [[-2.991, 6.241, 0.0], [-14.954, -6.241, 0.0], [0.0, 0.0, 64.0]], "symbols": "Se Ga Se Ga Se Ag Se Ag Se Ga Se Ga Se Ag Se Ag Se Ga Se Ga Se Ag Se Ag Se Ga Se Ga Se Ag Se Ag Se Ga Se Ga Se Ag Se Ag Se Ga Se Ga Se Ag Se Ag Se Ga Se Ga Se Ag Se Ag Se Ga Se Ga Se Ag Se Ag Se Ga Se Ga Se Ag Se Ag Se Ga Se Ga Se Ag Se Ag Se Ga Se Ga Se Ag Se Ag Se Ga Se Ga Se Ag Se Ag Se Ga Se Ga Se Ag Se Ag Se Ga Se Ga Se Ag Se Ag Se Ga Se Ga Se Ag Se Ag Ba Sb Ba Sb Zn Zn Sb Ba Sb Ba Ba Sb Ba Sb Zn Zn Sb Ba Sb Ba Ba Sb Ba Sb Zn Zn Sb Ba Sb Ba Ba Sb Ba Sb Zn Zn Sb Ba Sb Ba Ba Sb Ba Sb Zn Zn Sb Ba Sb Ba Ba Sb Ba Sb Zn Zn Sb Ba Sb Ba Ba Sb Ba Sb Zn Zn Sb Ba Sb Ba Ba Sb Ba Sb Zn Zn Sb Ba Sb Ba", "substrate_atoms": 120, "positions_from_the_learned_potential_A": [[-7.38, 3.97, 6.77], [-3.34, -0.52, 7.86], [-10.35, 1.6, 7.59], [-8.97, 3.38, 8.44], [-4.35, 5.36, 9.07], [-5.82, 1.22, 9.75], [-7.69, 2.93, 10.46], [-5.98, 4.85, 11.08], [-10.47, 0.62, 11.94], [-8.97, 2.45, 12.43], [-4.3, 4.37, 13.09], [-5.98, 0.05, 13.75], [-7.48, 1.88, 14.24], [-5.98, 3.88, 15.06], [-4.67, -0.44, 15.72], [-8.97, 1.48, 16.37], [-4.49, 3.49, 17.19], [-5.98, -0.93, 17.68], [-7.29, 0.99, 18.34], [-5.98, 2.91, 19.0], [-4.49, -1.5, 19.49], [-8.97, 0.51, 20.31], [-10.65, 2.43, 20.97], [-5.98, -1.9, 21.62], [-7.48, 0.11, 22.44], [-5.98, 1.94, 22.93], [-7.29, 3.86, 23.59], [-2.99, -0.46, 24.25], [-10.47, 1.37, 24.74], [-8.97, 3.37, 25.56], [-4.67, 5.29, 26.22], [-5.77, 0.72, 26.89], [-7.28, 2.84, 27.4], [-5.94, 4.69, 28.17], [-10.15, 0.39, 29.04], [-8.69, 2.39, 29.24], [-4.44, 4.1, 29.98], [-12.07, 0.06, 30.9], [-7.36, 2.38, 31.18], [-3.61, -1.39, 32.04], [-16.35, -2.27, 6.77], [-15.31, -0.52, 7.86], [-4.36, 1.6, 7.59], [-2.99, 3.38, 8.44], [-13.32, -0.88, 9.07], [-14.79, -5.02, 9.75], [-1.71, 2.93, 10.46], [-14.95, -1.4, 11.08], [-4.49, 0.62, 11.94], [-2.99, 2.45, 12.43], [-13.27, -1.87, 13.09], [-14.95, -6.2, 13.75], [-1.5, 1.88, 14.24], [-14.95, -2.36, 15.06], [-16.63, -0.44, 15.72], [-2.99, 1.48, 16.37], [-13.46, -2.76, 17.19], [-2.99, 5.32, 17.68], [-1.31, 0.99, 18.34], [-14.95, -3.33, 19.0], [-16.45, -1.5, 19.49], [-2.99, 0.51, 20.31], [-4.67, 2.43, 20.97], [-2.99, 4.34, 21.62], [-1.5, 0.11, 22.44], [-14.95, -4.3, 22.93], [-16.27, -2.38, 23.59], [-14.95, -0.46, 24.25], [-4.49, 1.37, 24.74], [-2.99, 3.37, 25.56], [-13.64, -0.95, 26.22], [-14.92, -5.28, 26.89], [-1.53, 2.86, 27.8], [-14.96, -1.51, 28.17], [-4.45, 0.18, 29.0], [-3.11, 2.13, 29.57], [-13.38, -2.06, 29.99], [-6.36, -0.11, 31.21], [-2.42, 1.27, 31.71], [-15.37, 0.52, 31.55], [-10.37, -2.27, 6.77], [-9.33, -0.52, 7.86], [-13.34, -4.64, 7.59], [-11.96, -2.86, 8.44], [-7.34, -0.88, 9.07], [-11.8, 1.22, 9.75], [-10.68, -3.31, 10.46], [-8.97, -1.4, 11.08], [-16.45, 0.62, 11.94], [-11.96, -3.79, 12.43], [-7.29, -1.87, 13.09], [-11.96, 0.05, 13.75], [-10.47, -4.37, 14.24], [-8.97, -2.36, 15.06], [-10.65, -0.44, 15.72], [-11.96, -4.76, 16.37], [-7.48, -2.76, 17.19], [-11.96, -0.93, 17.68], [-13.27, 0.99, 18.34], [-8.97, -3.33, 19.0], [-10.47, -1.5, 19.49], [-14.95, 0.51, 20.31], [-13.64, -3.81, 20.97], [-11.96, -1.9, 21.62], [-13.46, 0.11, 22.44], [-11.96, 1.94, 22.93], [-10.28, -2.38, 23.59], [-8.97, -0.46, 24.25], [-13.46, -4.87, 24.74], [-11.96, -2.87, 25.56], [-7.66, -0.95, 26.22], [-11.75, 0.78, 26.99], [-10.35, -3.36, 27.55], [-8.94, -1.51, 28.15], [-16.18, 0.49, 28.93], [-11.74, -3.78, 29.41], [-7.35, -2.16, 29.8], [-3.18, 6.0, 31.21], [-10.38, -3.95, 31.47], [-10.65, -1.35, 33.12], [-8.38, -0.27, 57.23], [-9.88, 2.85, 56.68], [-12.92, 1.43, 55.55], [-10.8, -1.42, 55.21], [-8.17, -2.17, 54.58], [-9.74, 1.05, 54.6], [-16.03, 0.31, 54.08], [-13.87, -2.55, 53.71], [-11.1, 2.26, 52.58], [-9.67, -0.87, 51.87], [-14.15, 1.06, 51.04], [-12.71, -2.06, 50.29], [-9.9, 2.77, 49.27], [-7.77, -0.14, 48.86], [-14.08, -0.82, 48.24], [-12.64, -3.94, 48.28], [-12.97, 1.62, 47.65], [-10.85, -1.29, 47.25], [-14.01, -2.69, 46.22], [-15.57, 0.42, 45.48], [-11.08, 2.34, 44.64], [-9.64, -0.78, 43.9], [-12.81, -2.19, 42.87], [-13.67, 1.14, 42.47], [-11.01, 0.46, 41.84], [-9.57, -2.66, 41.88], [-9.9, 2.9, 41.26], [-7.78, -0.0, 40.85], [-10.94, -1.41, 39.83], [-12.5, 1.7, 39.08], [-13.99, -2.62, 38.25], [-15.58, 0.49, 37.51], [-9.67, -0.9, 36.59], [-10.6, 2.41, 36.2], [-7.97, 1.78, 35.35], [-6.5, -1.41, 35.47], [-12.69, -2.0, 34.97], [-13.67, 1.33, 34.59], [-8.04, -0.28, 33.51], [-10.06, 2.69, 32.7], [-17.35, -0.27, 57.23], [-15.86, -3.4, 56.68], [-3.94, 1.43, 55.55], [-4.82, 4.82, 55.21], [-2.18, 4.08, 54.58], [-0.77, 1.05, 54.6], [-7.06, 0.31, 54.08], [-7.89, 3.69, 53.71], [-2.13, 2.26, 52.58], [-3.68, 5.38, 51.87], [-5.18, 1.06, 51.04], [-6.73, 4.18, 50.29], [-15.88, -3.48, 49.27], [-16.74, -0.14, 48.86], [-5.11, -0.82, 48.24], [-6.66, 2.3, 48.28], [-4.0, 1.62, 47.65], [-4.86, 4.96, 47.25], [-8.03, 3.55, 46.22], [-6.6, 0.42, 45.48], [-2.11, 2.34, 44.64], [-3.65, 5.46, 43.9], [-6.83, 4.05, 42.87], [-4.7, 1.14, 42.47], [-2.04, 0.46, 41.84], [-3.59, 3.58, 41.88], [-15.89, -3.34, 41.26], [-16.75, -0.0, 40.85], [-4.96, 4.83, 39.83], [-3.52, 1.7, 39.08], [-8.01, 3.63, 38.25], [-6.5, 0.57, 37.39], [-3.84, 5.28, 36.43], [-1.62, 2.44, 36.05], [-13.95, -4.43, 35.49], [-15.43, -1.41, 35.56], [-6.91, 4.22, 34.77], [-4.71, 1.4, 34.09], [-16.85, -0.15, 33.66], [-15.09, -3.06, 32.63]], "relaxed_positions_A": [[-7.38, 3.97, 6.77], [-3.34, -0.52, 7.86], [-10.35, 1.6, 7.59], [-8.97, 3.38, 8.44], [-4.35, 5.36, 9.07], [-5.82, 1.22, 9.75], [-7.69, 2.93, 10.46], [-5.98, 4.85, 11.08], [-10.47, 0.62, 11.94], [-8.97, 2.45, 12.43], [-4.3, 4.37, 13.09], [-5.98, 0.05, 13.75], [-7.48, 1.88, 14.24], [-5.98, 3.88, 15.06], [-4.67, -0.44, 15.72], [-8.97, 1.48, 16.37], [-4.49, 3.49, 17.19], [-5.98, -0.93, 17.68], [-7.29, 0.99, 18.34], [-5.98, 2.91, 19.0], [-4.49, -1.5, 19.49], [-8.97, 0.51, 20.31], [-10.65, 2.43, 20.97], [-5.98, -1.9, 21.62], [-7.48, 0.11, 22.44], [-5.98, 1.94, 22.93], [-7.29, 3.86, 23.59], [-2.99, -0.46, 24.25], [-10.47, 1.37, 24.74], [-8.97, 3.37, 25.56], [-4.67, 5.29, 26.22], [-5.77, 0.73, 26.9], [-7.27, 2.85, 27.39], [-5.94, 4.7, 28.19], [-10.15, 0.39, 29.02], [-8.68, 2.39, 29.24], [-4.44, 4.1, 29.98], [-12.11, 0.03, 30.83], [-7.34, 2.39, 31.15], [-3.65, -1.35, 32.05], [-16.35, -2.27, 6.77], [-15.31, -0.52, 7.86], [-4.36, 1.6, 7.59], [-2.99, 3.38, 8.44], [-13.32, -0.88, 9.07], [-14.79, -5.02, 9.75], [-1.71, 2.93, 10.46], [-14.95, -1.4, 11.08], [-4.49, 0.62, 11.94], [-2.99, 2.45, 12.43], [-13.27, -1.87, 13.09], [-14.95, -6.2, 13.75], [-1.5, 1.88, 14.24], [-14.95, -2.36, 15.06], [-16.63, -0.44, 15.72], [-2.99, 1.48, 16.37], [-13.46, -2.76, 17.19], [-2.99, 5.32, 17.68], [-1.31, 0.99, 18.34], [-14.95, -3.33, 19.0], [-16.45, -1.5, 19.49], [-2.99, 0.51, 20.31], [-4.67, 2.43, 20.97], [-2.99, 4.34, 21.62], [-1.5, 0.11, 22.44], [-14.95, -4.3, 22.93], [-16.27, -2.38, 23.59], [-14.95, -0.46, 24.25], [-4.49, 1.37, 24.74], [-2.99, 3.37, 25.56], [-13.64, -0.95, 26.22], [-14.9, -5.3, 26.92], [-1.52, 2.86, 27.78], [-14.96, -1.52, 28.17], [-4.43, 0.19, 29.0], [-3.1, 2.14, 29.57], [-13.38, -2.12, 29.97], [-6.35, -0.13, 31.23], [-2.43, 1.27, 31.7], [-15.39, 0.54, 31.59], [-10.37, -2.27, 6.77], [-9.33, -0.52, 7.86], [-13.34, -4.64, 7.59], [-11.96, -2.86, 8.44], [-7.34, -0.88, 9.07], [-11.8, 1.22, 9.75], [-10.68, -3.31, 10.46], [-8.97, -1.4, 11.08], [-16.45, 0.62, 11.94], [-11.96, -3.79, 12.43], [-7.29, -1.87, 13.09], [-11.96, 0.05, 13.75], [-10.47, -4.37, 14.24], [-8.97, -2.36, 15.06], [-10.65, -0.44, 15.72], [-11.96, -4.76, 16.37], [-7.48, -2.76, 17.19], [-11.96, -0.93, 17.68], [-13.27, 0.99, 18.34], [-8.97, -3.33, 19.0], [-10.47, -1.5, 19.49], [-14.95, 0.51, 20.31], [-13.64, -3.81, 20.97], [-11.96, -1.9, 21.62], [-13.46, 0.11, 22.44], [-11.96, 1.94, 22.93], [-10.28, -2.38, 23.59], [-8.97, -0.46, 24.25], [-13.46, -4.87, 24.74], [-11.96, -2.87, 25.56], [-7.66, -0.95, 26.22], [-11.75, 0.79, 27.0], [-10.35, -3.36, 27.53], [-8.94, -1.51, 28.16], [-16.16, 0.46, 28.95], [-11.71, -3.82, 29.41], [-7.34, -2.16, 29.78], [-3.2, 5.98, 31.25], [-10.36, -4.0, 31.46], [-10.62, -1.26, 33.24], [-8.39, -0.28, 57.27], [-9.89, 2.84, 56.71], [-12.93, 1.42, 55.59], [-10.82, -1.43, 55.25], [-8.18, -2.17, 54.62], [-9.75, 1.05, 54.64], [-16.04, 0.3, 54.12], [-13.88, -2.56, 53.75], [-11.12, 2.25, 52.62], [-9.68, -0.87, 51.91], [-14.16, 1.06, 51.08], [-12.72, -2.07, 50.33], [-9.91, 2.76, 49.31], [-7.79, -0.14, 48.9], [-14.1, -0.83, 48.28], [-12.66, -3.95, 48.31], [-12.99, 1.61, 47.69], [-10.86, -1.29, 47.28], [-14.03, -2.7, 46.26], [-15.58, 0.41, 45.51], [-11.09, 2.34, 44.68], [-9.65, -0.79, 43.93], [-12.82, -2.2, 42.91], [-13.69, 1.14, 42.5], [-11.03, 0.45, 41.88], [-9.59, -2.67, 41.92], [-9.92, 2.89, 41.3], [-7.79, -0.01, 40.89], [-10.96, -1.42, 39.86], [-12.51, 1.69, 39.12], [-14.0, -2.62, 38.28], [-15.57, 0.51, 37.53], [-9.65, -0.88, 36.63], [-10.63, 2.4, 36.22], [-7.99, 1.79, 35.38], [-6.52, -1.41, 35.51], [-12.69, -1.99, 34.99], [-13.68, 1.33, 34.61], [-8.03, -0.27, 33.54], [-10.0, 2.75, 32.73], [-17.36, -0.28, 57.27], [-15.87, -3.4, 56.71], [-3.96, 1.42, 55.59], [-4.84, 4.81, 55.25], [-2.2, 4.07, 54.62], [-0.78, 1.05, 54.64], [-7.07, 0.3, 54.12], [-7.9, 3.68, 53.75], [-2.14, 2.25, 52.62], [-3.7, 5.37, 51.91], [-5.19, 1.06, 51.08], [-6.74, 4.17, 50.33], [-15.89, -3.48, 49.31], [-16.76, -0.14, 48.9], [-5.13, -0.83, 48.28], [-6.68, 2.29, 48.31], [-4.02, 1.61, 47.69], [-4.88, 4.95, 47.28], [-8.05, 3.54, 46.26], [-6.61, 0.41, 45.51], [-2.12, 2.34, 44.68], [-3.67, 5.45, 43.93], [-6.84, 4.04, 42.91], [-4.71, 1.14, 42.5], [-2.06, 0.45, 41.88], [-3.61, 3.57, 41.92], [-15.9, -3.35, 41.3], [-16.76, -0.01, 40.89], [-4.98, 4.82, 39.86], [-3.54, 1.69, 39.12], [-8.02, 3.62, 38.28], [-6.5, 0.58, 37.43], [-3.84, 5.3, 36.45], [-1.64, 2.45, 36.06], [-13.95, -4.43, 35.49], [-15.42, -1.41, 35.58], [-6.95, 4.23, 34.77], [-4.76, 1.4, 34.09], [-16.87, -0.17, 33.68], [-15.11, -3.06, 32.63]], "largest_force_eV_per_A": 0.049}, "notes_on_the_results": {"warnings": ["The joined cell has rearranged, moving an atom of Ag in AgGaSe₂ by 3.0 Å, and another search could end elsewhere.", "The crystals have begun to react or mix, and the values include that. These atoms have lost at least half of their shortest bonds to their own crystal, and are bonded to the other: 1 Ag of AgGaSe₂ (from Se to Sb)."]}, "run_times": ["structure search with the learned potential PET-MAD and D3 (200 atoms): 566 s on 16 vCPUs (AMD EPYC).", "r²SCAN+rVV10 potentials and edges of a bulk crystal in our DFT code, 2 runs (8 to 10 atoms): 7 to 10 s each on 16 vCPUs (AMD EPYC, Intel Xeon).", "HSE06 band edges of a bulk crystal in our DFT code, 2 runs (8 to 10 atoms): 15 to 20 s each on 16 vCPUs (AMD EPYC).", "r²SCAN+rVV10 relaxation of a slab in our DFT code, 5 runs (80 to 200 atoms): 122 to 1,369 s each on 16 vCPUs (AMD EPYC).", "r²SCAN+rVV10 single point of a slab in our DFT code, 2 runs (200 atoms): 262 to 322 s each on 60 vCPUs (AMD EPYC, Intel Xeon).", "r²SCAN+rVV10 single point of a slab in our DFT code, 3 runs (80 to 120 atoms): 112 to 224 s each on 16 vCPUs (AMD EPYC, Intel Xeon)."]}